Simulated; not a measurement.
{"property": "nucleation of a metal on a surface: a small cluster, flat against heaped", "metal": "Mn", "atoms": 2, "substrate": "bare MgO(100)", "series": ["Mn clusters on bare MgO(100), by the number of atoms", "Clusters of 2 atoms on bare MgO(100), by the metal", "Clusters of 2 Mn atoms, by the substrate"], "slab": "The slab was cut from the bulk crystal, with 3 planes, of which the lowest is held. Its back is bare and relaxed. Its cell has 96 atoms.", "method": "Plane-wave PAW DFT, with a dipole correction, a 2×2 k-mesh shifted off Γ and 0.03 eV of Gaussian smearing, from which the energies are extrapolated to none. r²SCAN+rVV10 (cutoff 570 eV) chose the structures. PBEsol (510 eV) and rev-vdW-DF2 (510 eV) relaxed those again wherever they give a value, with no wider search. All are on r²SCAN+rVV10's lattice. HSE06+D3(BJ) (510 eV) gives single points on r²SCAN+rVV10's structures. In the DFT code each final energy had a search for lower electronic states with collinear spins, which doesn't try every magnetic order. There is no spin–orbit, zero-point or thermal term, and no vibrations were calculated. The free atom is in each method's lowest state, which needn't be the real atom's.", "search": "The learned potentials PET-MAD-S v1.6.0 and PET-OMat-S v1.0.0 (with D3) and a third one relaxed 350 random, grown and altered starts, and any that split or came within 4.3 Å of its periodic image was dropped. r²SCAN+rVV10 at 450 eV on a 1×1 k-mesh shifted off Γ began to relax 7 of their low structures, and went on with 4, of which 2 had the full settings. A potential also chose some of the relaxations' steps, but every structure here ends on DFT's own forces (at most 0.06 eV/Å, or 0.08 in the other relaxed methods).", "definitions": "A cluster is heaped if an atom sits on top of others, or stands over 1.2 Å above one and clearly further from the slab, so an upright one counts. Any other is called flat, and can be tilted, puckered or even three-dimensional. Either may be a saddle. One under which a bond of the slab has parted counts apart, as reacted. Reactions, alloying and defects weren't searched for. But for their difference, the energies are of the lower of flat and heaped, and a positive binding is a gain.", "known_errors": "This method missed our own marks against measurements. In r²SCAN+rVV10, dimers' binding on metals had a median error of 47% (0.09 eV; always guessing the measured median gives 34%), too strong in 6 of 14, with the right sign in 10 of 11 changes over 0.1 eV. Lone atoms' binding, nearly all on metals, had a median error of 26% (0.53 eV; always guessing the measured median gives 15%), too strong in 21 of 26, with the right sign in 48 of 62 changes over 0.1 eV. Whether the flat cluster of six is the lower gave the observed wetting in 50 of 59 pairs, and wrongly said 'wets' in 9 and 'does not wet' in 0, while guessing that metals alone are wetted gets 50. No nitride, silica or passivated face was among these. A search of twice the effort from another seed, on 25 random pairs of this sort, ended over 0.1 eV lower for 8 of 129 structures and as much higher for 1 (by at most 1.2 eV, or 11% of that one's binding against free atoms). It found 6 forms that the first hadn't, and missed 3. With a denser mesh (and a metal one layer thicker) or a wider sheet, the binding per atom of 12 clusters of four against free atoms moved by at most 0.09 eV (2%). Heaped less flat moved by at most 0.11 eV (10% of its mean size), but for one case whose new search missed the lowest heap, by 2.0 eV.", "energies_eV": {"binding per atom, against lone adatoms": {"r²SCAN+rVV10": 0.34, "PBEsol": 0.4, "rev-vdW-DF2": 0.29, "HSE06+D3(BJ)": 0.15}, "binding of the last atom, against a lone adatom": {"r²SCAN+rVV10": 0.68, "PBEsol": 0.79, "rev-vdW-DF2": 0.57, "HSE06+D3(BJ)": 0.29}, "binding per atom, against free atoms": {"r²SCAN+rVV10": 1.32, "PBEsol": 1.45, "rev-vdW-DF2": 1.15, "HSE06+D3(BJ)": 1.03}}, "agreement_on_the_sign": {"binding per atom, against lone adatoms": "all 4 methods agree"}, "forms_not_found": {"heaped": "Of the heaped structures that r²SCAN+rVV10 followed, 1 became flat."}, "structures_in_r²SCAN+rVV10": {"surface_cell_ang": [[11.87, 0.0], [0.0, 11.87]], "flat": {"shape": "a line", "raised_atoms": 0, "distances_between_neighbours_ang": [2.63], "each_atom's_nearest_in_the_slab_ang": ["O 2.08", "O 2.08"], "heights_over_the_clean_slab's_highest_atom_but_H_ang": [2.15, 2.15], "largest_move_of_a_slab_atom_but_H_ang": 0.11, "bader_charge_e": -0.03, "atoms'_Hirshfeld_moments_muB": [4.8, 4.8], "moment_of_the_cell_muB": 10.0, "highest_filled_and_lowest_empty_level_on_the_mesh_from_the_vacuum_eV": [-3.56, -2.25], "binding_within_the_cluster_lifted_off_and_frozen_eV": 0.6, "binding_of_that_frozen_cluster_to_the_slab_eV": 2.03, "distance_to_its_periodic_image_ang": 9.2, "atoms_from_its_middle_ang": ["Mn -1.31 0.00 0.00", "Mn 1.31 0.00 0.00"], "nearest_slab_atoms_ang": ["O -1.52 0.00 -2.07", "O 1.52 0.00 -2.07", "Mg 0.00 -1.58 -2.13", "Mg 0.00 1.58 -2.13", "Mg -3.01 -1.52 -2.19", "Mg 3.01 -1.52 -2.19", "Mg -3.01 1.52 -2.19", "Mg 3.01 1.52 -2.19"]}}, "states_in_HSE06+D3(BJ)": {"flat": {"moment_of_the_cell_muB": 10.0, "highest_filled_and_lowest_empty_level_on_the_mesh_from_the_vacuum_eV": [-3.6, -2.08]}, "clean slab": {"band_edges_from_the_vacuum_on_a_2x2_mesh_through_Gamma_eV": [-6.11, -1.22]}}, "lone_adatom": {"binding_against_the_free_atom_eV": {"r²SCAN+rVV10": 0.98, "PBEsol": 1.05, "rev-vdW-DF2": 0.86, "HSE06+D3(BJ)": 0.89}, "in_r²SCAN+rVV10": {"each_atom's_nearest_in_the_slab_ang": ["O 2.03"], "heights_over_the_clean_slab's_highest_atom_but_H_ang": [2.2], "largest_move_of_a_slab_atom_but_H_ang": 0.17, "bader_charge_e": 0.01, "atoms'_Hirshfeld_moments_muB": [4.9], "moment_of_the_cell_muB": 5.0, "highest_filled_and_lowest_empty_level_on_the_mesh_from_the_vacuum_eV": [-3.88, -2.17]}}, "free_atom's_unpaired_electrons": {"r²SCAN+rVV10": 5.0, "PBEsol": 5.0, "rev-vdW-DF2": 5.0, "HSE06+D3(BJ)": 5.0}, "clean_slab_in_r²SCAN+rVV10": {"band_edges_from_the_vacuum_on_a_2x2_mesh_through_Gamma_eV": [-5.46, -1.36]}, "run_times": ["relaxations with a learned potential, and not DFT, 3 runs (97 to 98 atoms): 5 to 11 s each on one shared H100.", "search for a cluster's structures on the learned potential PET-MAD-S v1.6.0, 2 runs (97 to 98 atoms): 192 to 346 s each on 8 vCPUs (Intel Xeon).", "search for a cluster's structures on the learned potential PET-OMat-S v1.0.0, 2 runs (97 to 98 atoms): 96 to 461 s each on 8 vCPUs (AMD EPYC).", "r²SCAN+rVV10 points of a first look at a cluster, in the DFT code, 2 runs (97 to 98 atoms): 345 to 875 s each on 8 vCPUs (AMD EPYC 9755).", "r²SCAN+rVV10 points of a first look at a cluster (first steps chosen on PET-MAD-S v1.6.0, corrected to them), in the DFT code, 3 runs (97 to 98 atoms): 280 to 515 s each on 8 vCPUs (AMD EPYC 9755, Intel Xeon).", "r²SCAN+rVV10 points of a first look at a cluster (first steps chosen on PET-OMat-S v1.0.0, corrected to them), in the DFT code, 8 runs (97 to 98 atoms): 265 to 550 s each on 8 vCPUs (AMD EPYC, AMD EPYC 9755, Intel Xeon).", "r²SCAN+rVV10 points that relax a cluster, in the DFT code, 2 runs (97 to 98 atoms): 193 to 406 s each on 8 vCPUs (AMD EPYC 9755, Intel Xeon).", "r²SCAN+rVV10 points that relax a cluster (first steps chosen on PET-OMat-S v1.0.0, corrected to them), in the DFT code, 3 runs (97 to 98 atoms): 86 to 262 s each on 8 vCPUs (AMD EPYC, AMD EPYC 9755, Intel Xeon).", "r²SCAN+rVV10 points that relax a cluster, with the search for lower states (first steps chosen on PET-OMat-S v1.0.0, corrected to them), in the DFT code, 2 runs (98 atoms): 1,183 to 1,863 s each on 16 vCPUs (AMD EPYC, Intel Xeon).", "PBEsol points that relax a cluster, with the search for lower states (first steps chosen on PET-OMat-S v1.0.0, corrected to them), in the DFT code (98 atoms): 339 s on 16 vCPUs (Intel Xeon).", "rev-vdW-DF2 points that relax a cluster, with the search for lower states (first steps chosen on PET-OMat-S v1.0.0, corrected to them), in the DFT code (98 atoms): 517 s on 16 vCPUs (Intel Xeon).", "HSE06+D3(BJ) single point of a cluster on its slab, with the search for lower states, in the DFT code (98 atoms): 93 s on one H100.", "r²SCAN+rVV10 single points of a cluster lifted off its slab, with the search for lower states, in the DFT code (2 atoms): 298 s on 8 vCPUs (Intel Xeon).", "r²SCAN+rVV10 relaxation of a clean slab (96 atoms): 110 s on 16 vCPUs (AMD EPYC).", "test of whether clusters break a slab's bonds, on the learned potential PET-MAD-S v1.6.0 (100 atoms): 127 s on 4 vCPUs (Intel Xeon).", "test of whether clusters break a slab's bonds, on the learned potential PET-OMat-S v1.0.0 (100 atoms): 61 s on 4 vCPUs (Intel Xeon).", "drawing of a cluster's random starts, 14 runs (97 to 102 atoms): 3 to 4 s each on 4 vCPUs (AMD EPYC, Intel Xeon).", "r²SCAN+rVV10 points that relax a cluster (first steps chosen on PET-MAD-S v1.6.0, corrected to them), in the DFT code (97 atoms): 317 s on 8 vCPUs (AMD EPYC 9755).", "r²SCAN+rVV10 points that relax a cluster, with the search for lower states (first steps chosen on PET-MAD-S v1.6.0, corrected to them), in the DFT code (97 atoms): 189 s on 16 vCPUs (AMD EPYC).", "PBEsol relaxation of a clean slab, 2 runs (96 atoms): 14 to 66 s each on 16 vCPUs (AMD EPYC).", "PBEsol points that relax a cluster, with the search for lower states (first steps chosen on PET-MAD-S v1.6.0, corrected to them), in the DFT code (97 atoms): 252 s on 16 vCPUs (Intel Xeon 6975P-C).", "rev-vdW-DF2 relaxation of a clean slab, 2 runs (96 atoms): 28 to 109 s each on 16 vCPUs (AMD EPYC).", "rev-vdW-DF2 points that relax a cluster, with the search for lower states (first steps chosen on PET-MAD-S v1.6.0, corrected to them), in the DFT code (97 atoms): 154 s on 16 vCPUs (AMD EPYC).", "HSE06+D3(BJ) single point of a cluster on its slab, with the search for lower states, in the DFT code (97 atoms): 1,425 s on 32 vCPUs (Intel Xeon).", "r²SCAN+rVV10 single point of a clean slab, with the search for lower states, in the DFT code (96 atoms): 92 s on 16 vCPUs (AMD EPYC).", "r²SCAN+rVV10 states of a free atom in the DFT code (1 atoms): 38 s on 8 vCPUs (AMD EPYC).", "r²SCAN+rVV10 single point of a clean slab, for its band edges, in the DFT code (96 atoms): 9 s on one H200.", "PBEsol single point of a clean slab, with the search for lower states, in the DFT code (96 atoms): 52 s on 16 vCPUs (AMD EPYC).", "PBEsol states of a free atom in the DFT code (1 atoms): 24 s on 8 vCPUs (Intel Xeon).", "rev-vdW-DF2 single point of a clean slab, with the search for lower states, in the DFT code (96 atoms): 68 s on 16 vCPUs (AMD EPYC).", "rev-vdW-DF2 states of a free atom in the DFT code (1 atoms): 78 s on 8 vCPUs (Intel Xeon).", "HSE06+D3(BJ) single point of a clean slab, with the search for lower states, in the DFT code (96 atoms): 44 s on one H200.", "HSE06+D3(BJ) states of a free atom in the DFT code (1 atoms): 58 s on 8 vCPUs (Intel Xeon).", "HSE06+D3(BJ) single point of a clean slab, for its band edges, in the DFT code (96 atoms): 10 s on one H100."]}